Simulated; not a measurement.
{"series": "Local modes of N_S–v_S in bulk 2H-WS₂, by charge", "what_changes": "the charge", "about": "These values are gathered from the members' own records, and the series may have further members that aren't given here. A pair of members is compared in the methods that have both. The methods disagree on it if two put it in opposite orders, each by more than any stated margin, and it's otherwise too close to tell if one is within that margin. Signs are counted likewise. A percentage is null where the mean size is within the margin. Agreement between methods doesn't show that they're right.", "quantities": [{"quantity": "the harmonic wavenumber of the highest local vibrational mode of the defect's light atoms and their neighbours, in cm⁻¹", "methods_and_checks": ["Plane-wave PAW DFT in VASP, by finite displacements, in cells of 64 to 224 sites. Each method relaxes the defect itself, on one fixed lattice. A mode counts as local only outside the host's phonon bands, so a defect with none may still vibrate faster than one whose mode lies in a gap between them. Another method's value is for the mode that is highest in r²SCAN, though it may not be that method's own highest. It's r²SCAN's value times their ratio, which may be from a smaller cell or fewer k-points. A small v is a vacancy. For modes of heavier atoms, r²SCAN passed a check against 45 measured lines in semiconductors, with none in an oxide. It found no mode for one. Its harmonic values of the rest were 2.0% off on average and 9% at worst, and its changes between defects in one host were 8% off, with the right sign in 269 of the 270 that were over 3%. HSE06 was about 2% off, and PBEsol and RPBE 3 to 4% too low."], "members": [{"member": "-1", "note": "In r²SCAN it lies 37% above the host's phonon bands. The light atom with the largest share is N (93%), which is nearest to W at 1.99 Å and W at 2.02 Å.", "r²SCAN": 617.0, "HSE06": 625.0, "PBEsol": 607.0, "RPBE": 597.0}, {"member": "+1", "note": "In r²SCAN it lies 66% above the host's phonon bands. The light atom with the largest share is N (96%), which is nearest to W at 1.94 Å and W at 1.94 Å.", "r²SCAN": 745.0, "HSE06": 757.0, "PBEsol": 727.0, "RPBE": 719.0}], "agreement": {"margin": 10.0, "all methods": {"on_each_member's_sign": {"agree": 2, "disagree": 0}, "on_each_pair's_order": {"agree": 1, "disagree": 0}}, "HSE06 against r²SCAN": {"on_each_member's_sign": {"agree": 2, "disagree": 0}, "on_each_pair's_order": {"agree": 1, "disagree": 0}, "mean_difference": 10.0, "mean_absolute_difference_as_percent_of_the_mean_size": 1.5, "mean_absolute_difference_in_changes_between_members_as_percent_of_their_mean_size": 3.1}, "PBEsol against r²SCAN": {"on_each_member's_sign": {"agree": 2, "disagree": 0}, "on_each_pair's_order": {"agree": 1, "disagree": 0}, "mean_difference": -14.0, "mean_absolute_difference_as_percent_of_the_mean_size": 2.1, "mean_absolute_difference_in_changes_between_members_as_percent_of_their_mean_size": 6.2}, "RPBE against r²SCAN": {"on_each_member's_sign": {"agree": 2, "disagree": 0}, "on_each_pair's_order": {"agree": 1, "disagree": 0}, "mean_difference": -23.0, "mean_absolute_difference_as_percent_of_the_mean_size": 3.4, "mean_absolute_difference_in_changes_between_members_as_percent_of_their_mean_size": 4.7}}}]}